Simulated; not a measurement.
{"formula": "LaNi8P5", "space_group": "Pmmn", "property": "orbital make-up of the electronic states", "method": {"name": "r²SCAN, with Löwdin's projections of the states", "program": "our DFT code", "known_error": "In our tests on 61 crystals, our DFT code and VASP agreed within 0.05 eV on a centre and 1 point on a share nine times in ten, but another choice of orbitals often changes a share by 10 to 60% of itself, and typically moves a centre by 0.1 eV, or by 0.3 for an early metal's d and 0.7 for a metal's p."}, "notes": ["Our DFT code projects the states on free atoms' orbitals, made orthogonal by Löwdin's method, and our own script averages over energy, so counts and shares are approximate.", "A shell's centre is the mean energy of the middle 80% of its filled states, over all its element's atoms, and its marks are the means around their 10% and 90% points. Its count includes its share of the bonds, so a formally empty shell has one too.", "Energies are from the Fermi level, and states are counted down to −12 eV, or −17 for La 5d and P 3p. A shell may have gaps between its marks, so its centre is a mean and needn't be a level. Weight in a distant band can pull a mark far out, and the centre too.", "Densities of states are of both spins, and are converged to about 5%, except beside narrow peaks and in dips. Those at the Fermi level are averaged over about 0.1 eV, so beside a steep edge they take in its tail.", "The rest of the states lies in shells that aren't named, such as most elements' outer s, or in no orbital, as between the atoms. Most metals' empty p shells aren't projected on, so their neighbours' counts and shares take in part of that weight.", "The d shell of La is wide enough to take in part of the neighbours' states, so its weight in the filled states and at the Fermi level can be too high.", "The f shell of La is empty in the free atom, so its count is mixed in from other states, and its weight in the filled states and at the Fermi level depends much on the projection."], "values": {"filled_shells": {"La 5d": {"electrons_per_atom": 2.4, "centre_eV": -3.59, "lower_mark_eV": null, "upper_mark_eV": -0.5}, "La 4f": {"electrons_per_atom": 0.3, "centre_eV": -2.01, "lower_mark_eV": -5.8, "upper_mark_eV": -0.2}, "Ni 3d": {"electrons_per_atom": 8.9, "centre_eV": -2.62, "lower_mark_eV": -4.9, "upper_mark_eV": -1.1}, "P 3p": {"electrons_per_atom": 3.8, "centre_eV": -5.49, "lower_mark_eV": -7.7, "upper_mark_eV": -2.0}}, "states_at_the_fermi_level_per_eV_per_atom": 0.55, "mean_states_per_eV_per_atom_in_ranges_from_the_fermi_level": {"−1.5 to 0 eV": 0.76, "−0.3 to 0 eV": 0.5, "0 to 0.3 eV": 0.49, "0 to 1.5 eV": 0.47}, "shares_at_the_fermi_level_percent": {"Ni 3d": 59, "P 3p": 23, "La 5d": 7, "La 4f": 2, "the rest": 8}, "states_at_the_fermi_level_per_eV_per_atom_of_its_element": {"La 5d": 0.56, "La 4f": 0.17, "Ni 3d": 0.56, "P 3p": 0.35}}, "structure": {"origin_choice": 2, "cell": {"a": 3.628, "b": 10.36, "c": 9.374}, "sites": [["La", "2a", 0.25, 0.25, 0.1726], ["Ni", "2a", 0.25, 0.25, 0.8361], ["Ni", "2b", 0.25, 0.75, 0.5406], ["Ni", "4e", 0.25, 0.0093, 0.8925], ["Ni", "4e", 0.25, 0.079, 0.4735], ["Ni", "4e", 0.25, 0.608, 0.3018], ["P", "2a", 0.25, 0.25, 0.6068], ["P", "4e", 0.25, 0.5594, 0.6675], ["P", "4e", 0.25, 0.6336, 0.0653]], "relaxed_in": "r²SCAN", "starting_structure": "a guess, made by putting other elements into another crystal's structure, and relaxing or resizing it with learned potentials"}, "ground_state": {"method": "r²SCAN", "program": "our DFT code", "energy_above_hull_meV_per_atom": 33, "magnetic_order": "none"}, "notes_on_the_results": {"notes": ["Part of La 5d lies far down, among the s bands, which pull its lower mark down to −10.3 eV, so that isn't given as a value.", "Within 1.5 eV of the Fermi level the density of states, per eV and atom and averaged over about 0.1 eV, is highest (1.34) at −1.40 eV. Within 1.5 eV of the Fermi level it is lowest (0.38) at +1.00 eV."]}, "run_times": {"this_property": ["Our DFT code, r²SCAN single point with density of states (28 atoms, 160 k-points, 882-point k-mesh for the density of states): 2.3 min on 16 vCPUs (Intel Xeon)."]}}